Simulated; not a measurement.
{"property": "ideal shear strength", "host": "TiB2", "host_structure": "AlB2-type", "load": "shear on (0 0 0 1) along [2 -1 -1 0]", "series": ["Ideal strengths of AlB2-type TiB2", "The ideal strength of AlB2-type crystals in shear on (0 0 0 1) along [2 -1 -1 0]"], "definition": "The crystal's (0 0 0 1) planes, whose normal is z, are sheared evenly towards [2 -1 -1 0], which is x, with its atoms and the other five stresses relaxed. The ideal strength is the first peak of the true stress against the engineering strain, along a path that keeps the cell's periodicity and the symmetry that the load leaves. It is an upper bound for a crystal with no defects, and real ones usually fail far below it.", "method": "r²SCAN, PBEsol and RPBE each relaxed the crystal and followed its own path, in VASP 6.6.1 (a patched build), in a cell of 3 atoms with 8,000 k-points and Methfessel–Paxton smearing of 0.2 eV. All values are from plane waves to 600 eV and the PAW datasets Ti_sv_GW and B_GW. Stresses were corrected for the basis's Pulay stress. An optimiser of ours relaxed whatever the load's symmetry leaves free, until what was left should change the stress by about 1% or 0.02 GPa, though a point, even the peak, can be some 6% high where the crystal is about to give way. The highest point was then nudged, within that symmetry, and relaxed again more tightly. A fall of under 2% or 0.12 GPa isn't counted as a peak. The peak is the highest calculated point, so its strain can be off by half a step, and its stress can be about 2% low. The runs had no spin, and at the highest stress a start from parallel moments found no lower state. r²SCAN's path was tested near its highest stress, and further back if it was unstable there. The test took the phonons by finite displacements (Phonopy), at the 8 wavevectors of a supercell of 24 atoms with 264 k-points, and long waves in every direction from the elastic constants under that stress. It misses instabilities at other wavevectors, and any that has healed by that strain. Wavevectors are in the conventional cell's reciprocal vectors. There is no spin–orbit coupling, zero-point motion or temperature.", "known_errors": "On the cases calculated so far, the main method missed its check against published measurements, most of them taken from abstracts or at second hand: a crystal's lowest limit in shear differed from the stress at an indenter's first pop-in by 38% (1.9 GPa) at the median of 22 crystals, and was the higher in 12, and the order was right in 83% of the pairs whose measurements differ by over 30%. In a sample of cases, a finer k-mesh with less smearing moved most peaks by under 1%, but several metals' by up to 7%. Where a curve pauses, the mesh can also decide whether that pause counts as the first peak, and so change the value severalfold. Single points in a second code, our DFT code, on the same structures gave most peak stresses within 2%, and all over 1 GPa within 6%. A metal's first slope is less certain than its peak. ", "peak_stress_GPa": {"r2SCAN": 46.6, "PBEsol": 48.5, "RPBE": 42.8}, "agreement": "The methods span 5.7 GPa, or 12% of their mean size.", "strain_at_the_peak_percent": {"r2SCAN": 28.0, "PBEsol": 28.0, "RPBE": 28.0}, "how_the_path_ends": {"r2SCAN, PBEsol and RPBE": "The stress passes through a smooth peak."}, "earlier_instability": "In r²SCAN no tested phonon or long wave is clearly unstable at a strain of 24.5%, where the stress is 97% of its highest.", "peak_stress_over_modulus_under_this_load_r2SCAN": 0.175, "unstrained_crystal": {"space_group": "P6/mmm (191)", "conventional_cell_to_which_the_indices_refer": {"r2SCAN": {"a_ang": 3.025, "c_ang": 3.223, "gamma": 120.0}, "PBEsol": {"a_ang": 3.018, "c_ang": 3.186, "gamma": 120.0}, "RPBE": {"a_ang": 3.048, "c_ang": 3.247, "gamma": 120.0}}, "modulus_under_this_load_from_the_elastic_constants_r2SCAN_GPa": 266, "the_same_from_a_parabola_through_the_path's_first_three_points_r2SCAN_GPa": 267, "structure_r2SCAN": {"cell_ang": [[3.025, 0.0, 0.0], [-1.512, 2.619, 0.0], [0.0, 0.0, 3.223]], "atoms_ang": ["Ti 0.000 0.000 0.000", "B 0.000 1.746 1.611", "B 1.512 0.873 1.611"]}}, "path_r2SCAN": {"columns": ["strain_percent", "stress_GPa", "energy_meV_per_atom", "volume_change_percent", "strain_along_z_percent", "the_Ti–B_bond_that_stretches_most_ang"], "rows": ["0.0 | 0.0 | 0.0 | 0.0 | 0.0 | 2.376", "1.4 | 3.72 | 1.4 | 0.0 | 0.0 | 2.391", "3.5 | 9.23 | 8.6 | 0.1 | 0.1 | 2.414", "7.0 | 18.0 | 34.0 | 0.6 | 0.6 | 2.457", "10.5 | 26.0 | 75.0 | 1.4 | 1.3 | 2.503", "14.0 | 32.7 | 129.6 | 2.4 | 2.4 | 2.553", "17.5 | 38.3 | 195.6 | 3.6 | 3.6 | 2.606", "21.0 | 42.4 | 270.5 | 5.1 | 5.0 | 2.662", "24.5 | 45.2 | 351.7 | 6.6 | 6.6 | 2.719", "28.0 | 46.6 | 436.8 | 8.2 | 8.3 | 2.777", "31.5 | 46.5 | 522.8 | 10.0 | 10.2 | 2.838", "35.0 | 45.7 | 607.5 | 11.6 | 12.0 | 2.898", "38.5 | 43.9 | 689.5 | 13.2 | 13.7 | 2.959"]}, "tests_of_stability_r2SCAN": {"columns": ["strain_percent", "lowest_phonon", "stiffness_of_the_softest_long_wave_GPa"], "rows": ["24.5 | 2.05 THz at q = (0, 0, 0.5) | 51.7"]}, "path_PBEsol_strain_percent_and_stress_GPa": "0.0 0.0; 1.4 3.86; 3.5 9.6; 7.0 18.7; 10.5 27.1; 14.0 34.2; 17.5 40.0; 21.0 44.3; 24.5 47.1; 28.0 48.5; 31.5 48.3; 35.0 47.2", "path_RPBE_strain_percent_and_stress_GPa": "0.0 0.0; 1.4 3.45; 3.5 8.56; 7.0 16.7; 10.5 24.1; 14.0 30.4; 17.5 35.4; 21.0 39.2; 24.5 41.6; 28.0 42.8; 31.5 42.5; 35.0 41.5", "at_the_highest_stress_r2SCAN": {"space_group": "C2/m (12)", "stresses_xx_yy_zz_yz_xz_xy_GPa_tension_positive": [-0.08, -0.06, -0.04, 0.0, 46.6, 0.0], "bonds_in_the_cell_with_their_lengths_unstrained_and_here_ang": ["4 Ti–B: 2.38 to 2.78", "4 Ti–B: 2.38 to 2.49", "1 B–B: 1.75 to 1.75", "2 B–B: 1.75 to 1.74", "4 Ti–B: 2.38 to 2.23"], "structure": {"cell_ang": [[3.05, 0.0, 0.0], [-1.525, 2.595, 0.0], [0.902, 0.0, 3.491]], "atoms_ang": ["Ti 0.000 0.000 0.000", "B 0.451 1.721 1.745", "B 1.976 0.873 1.745"]}}, "run_times": ["r²SCAN relaxation of the crystal, in VASP (3 atoms): 252 s on 16 vCPUs (Intel Xeon).", "r²SCAN relaxations along the path, in VASP, 2 runs (3 atoms): 1,218 to 1,336 s each on 16 vCPUs (AMD EPYC).", "r²SCAN single point at the peak, and a trial of moments, in VASP (3 atoms): 536 s on 16 vCPUs (AMD EPYC).", "r²SCAN phonons and stiffness of the unstrained crystal, in VASP (24 atoms): 1,337 s on 32 vCPUs (AMD EPYC).", "r²SCAN phonons and stiffness of the strained crystal, in VASP (24 atoms): 2,787 s on 32 vCPUs (Intel Xeon).", "PBEsol relaxation of the crystal, in VASP (3 atoms): 46 s on 16 vCPUs (AMD EPYC).", "PBEsol relaxations along the path, in VASP (3 atoms): 1,085 s on 16 vCPUs (AMD EPYC).", "RPBE relaxation of the crystal, in VASP (3 atoms): 54 s on 16 vCPUs (AMD EPYC).", "RPBE relaxations along the path, in VASP (3 atoms): 920 s on 16 vCPUs (AMD EPYC)."]}